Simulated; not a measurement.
{"property": "binding of a point defect to a dislocation", "host": "Ir", "host_structure": "fcc", "dislocation": "1/2⟨110⟩ edge dislocation", "burgers_vector": "1/2⟨110⟩, 2.71 Å long", "line": "⟨112⟩", "glide_plane": "{111}", "defect": "Os in place of Ir", "series": ["Substitutes for Ir, and its vacancy, at the 1/2⟨110⟩ edge dislocation in Ir, by defect", "Os in place of Ir at the dislocations of Ir, by dislocation", "Substitutional Os at the 1/2⟨110⟩ edge dislocation in fcc elements, by host"], "definition": "The defect's energy in the perfect crystal less that at its best place found at the core, each over the same cell without it, so that a positive value means attraction. The defect is defined by the atoms added and removed, and may take any shape.", "cell": "A periodic cell of 744 atoms, 9.4 Å long along the line, has two straight dislocations of opposite sign. Each lies 24 Å from the nearest other, and the cell was strained to cancel its mean normal stresses across the line, which leaves shear stresses of up to 1.7 GPa. Like dislocations repeat every 42 Å on a glide plane, which makes a split or spread core narrower than a lone one. One dislocation takes the defect.", "method": "Plane-wave PAW DFT in our DFT code, at 0 K, with no vibrations or spin–orbit coupling. Every run has a cutoff of 330 eV (the middle of its fade, and below the program's default for many elements), with our DFT code's larger frozen core for Ir, and Gaussian smearing of 0.25 eV. PBEsol relaxed the structures, at its own lattice. The values in r²SCAN and RPBE are single points on those, scaled to each one's own volume. Each supercell's energy follows our DFT code's search for lower electronic states, magnetic ones included. The reference is a perfect supercell of 288 atoms with the same length along the line. Forces are under 0.02 eV/Å, with the atoms over 11 Å across the line from the defect held, on a 1×1×2 k-mesh that is shifted by a quarter step. Half-shifted meshes of 2×2×7 and 3×3×7 in the two cells, run from the same moments with no new search, change PBEsol's binding by -0.01 eV, which is added to each method's value. They also decide between places within 0.08 eV.", "search": "At the core the learned potential PET-MAD made 47 relaxations, from unlike sites and from random leaps. DFT relaxed 6 structures: the lowest of those and some sites picked for their strain or bonding. The perfect crystal was searched likewise, with 1 in DFT.", "known_errors": "This kind of calculation narrowly missed its check against measurements. r²SCAN gave 9 of 13 bindings within a factor of 1.5 (median error 18%), while H in Al, N in Fe, O in Ta and Ag in Al were 36 to 70% too weak. Differences between like cases had 13 of 16 signs right, but a median error of 53%, where 50% was allowed. That covers only the hosts Al, Fe, Ni, Cu, Ag, Ta and W. In a test with embedded-atom potentials, this cell bound a vacancy 16% more strongly in Al and 26% more strongly in Cu than a cell over twice as wide. In 5 DFT repeats, a line at least half as long again changed the binding by 0.015 eV (3%) on average. In 11 random cases, a search twice as wide and from another seed changed none by over 0.03 eV (3%). On nine bindings in Al, Cu, Mo and W, eight of them in smaller cells, r²SCAN in VASP differed by 0.012 eV (2%) on average, and by at most 0.035 eV (9%). On 27 in Al, Nb and Ta it differed by 0.029 eV (4%) on average, and most for Fe, whose moments differed too: by 0.12 eV (14%) in Ta, and by 0.23 eV in Nb, where our DFT code found no binding. In 58 tests of r²SCAN, PBEsol and RPBE on small cells, these settings gave forces within 0.5% of those at 600 eV with the default cores.", "binding_energy_eV": {"PBEsol": 0.04, "r²SCAN": 0.05, "RPBE": 0.03}, "agreement": "At least one is within 0.03 eV of zero, so the sign is unsure. They span 0.02 eV, or 50% of their mean size.", "by_place": {"about": "PBEsol's binding at each unlike place that it relaxed, on the relaxations' mesh, plus the finer meshes' change of the best place's binding. So the other rows can be 0.1 eV off.", "columns": ["x from the core's middle (Å)", "y", "the clean site's volume (% over the crystal's)", "nearest atoms", "binding (eV)"], "rows": [[-0.2, 1.3, 5.8, "12 Ir at 2.59–2.86 Å", 0.04], [3.7, -3.2, -3.4, "12 Ir at 2.59–2.71 Å", 0.03], [1.2, 1.3, 6.6, "12 Ir at 2.59–2.92 Å", 0.01], [18.2, -0.3, 0.0, "12 Ir at 2.69–2.70 Å", 0.0, "between the dislocations"], [-3.1, 1.3, 8.3, "12 Ir at 2.61–3.01 Å", -0.07], [-4.0, -1.0, -2.1, "11 Ir at 2.56–2.71 Å", -0.11]]}, "structures_in_PBEsol": {"about": "Of the main states. Atoms are given in Å from the guest, with z along the line, and at the core y normal to {111}. The crystal's nearest neighbours are 2.71 Å apart. A Löwdin charge depends on its basis, and suits only a comparison of the two places.", "clean_core": {"atoms_unlike_the_crystal's_by_common_neighbour_analysis_in_4.69_ang_of_line": {"hcp": 8, "other": 9}}, "at_the_core": {"ang_from_the_core's_middle": 1.3, "side": "away from the extra half-plane (stretched)", "clean_site's_Voronoi_volume_percent_over_the_crystal's": 5.8, "nearest_atoms": "12 Ir at 2.59–2.86 Å", "ang_off_its_site": 0.01, "host_atoms_that_moved_over_0.3_bonds": 0, "Lowdin_charge_e": 0.21, "moment_added_to_the_cell_muB": 0.0, "atoms": ["Os 0.00 0.00 0.00", "Ir 0.01 -2.22 -1.34", "Ir 1.42 2.14 0.60", "Ir -1.41 2.15 0.60", "Ir -1.41 0.02 2.34", "Ir 1.41 0.01 2.34", "Ir 0.00 2.14 -1.73", "Ir 1.43 0.00 -2.35", "Ir -1.43 0.01 -2.35", "Ir -1.28 -2.22 1.02", "Ir 1.30 -2.23 1.02", "Ir 2.86 0.01 -0.03", "Ir -2.86 0.02 -0.03", "Ir -2.57 -2.27 -1.29", "Ir 0.00 2.17 2.97", "Ir 2.58 -2.28 -1.29", "Ir 2.93 2.14 -1.77", "Ir -2.93 2.15 -1.77", "Ir 0.01 -2.26 3.37"]}, "in_the_perfect_crystal": {"nearest_atoms": "12 Ir at 2.69–2.70 Å", "ang_off_its_site": 0.0, "host_atoms_that_moved_over_0.3_bonds": 0, "Lowdin_charge_e": 0.18, "moment_added_to_the_cell_muB": 0.0, "atoms": ["Os 0.00 0.00 0.00", "Ir 2.69 0.00 0.00", "Ir 1.35 -2.20 -0.78", "Ir -1.35 -2.20 -0.78", "Ir 1.35 0.00 2.33", "Ir 0.00 -2.20 1.56", "Ir -1.35 0.00 -2.33", "Ir -1.35 0.00 2.33", "Ir -2.70 0.00 0.00", "Ir 1.35 2.20 0.78", "Ir 1.35 0.00 -2.33", "Ir 0.00 2.20 -1.56", "Ir -1.35 2.20 0.78", "Ir 2.71 -2.21 1.56", "Ir -2.71 2.21 -1.57", "Ir -2.71 -2.21 1.57", "Ir 2.71 2.21 -1.57", "Ir 0.00 -2.21 -3.13", "Ir 0.00 2.21 3.13"]}}, "run_times": ["PBEsol relaxation of the host alone in the dipole's cell, with a search for lower electronic states, in our DFT code (744 atoms): 332 s on one H200.", "a search of a defect's sites and shapes, with the learned potential PET-MAD, 2 runs (288 to 744 atoms): 104 to 147 s each on 16 vCPUs (AMD EPYC).", "PBEsol relaxation of the defect in the dipole's cell, with a search for lower electronic states, in our DFT code, 6 runs (744 atoms): 313 to 358 s each on one H100.", "PBEsol single point of the host alone in the dipole's cell, on a finer mesh, in our DFT code (744 atoms): 432 s on one H100.", "PBEsol single point of the defect in the dipole's cell, on a finer mesh, in our DFT code, 3 runs (744 atoms): 640 to 862 s each on one H100.", "r²SCAN single point of the defect in the dipole's cell, with a search for lower electronic states, in our DFT code (744 atoms): 453 s on one H100.", "r²SCAN single point of the host alone in the dipole's cell, with a search for lower electronic states, in our DFT code (744 atoms): 437 s on one H100.", "RPBE single point of the defect in the dipole's cell, with a search for lower electronic states, in our DFT code (744 atoms): 274 s on one H100.", "RPBE single point of the host alone in the dipole's cell, with a search for lower electronic states, in our DFT code (744 atoms): 259 s on one H100.", "PBEsol relaxation of the host alone in the perfect supercell, with a search for lower electronic states, in our DFT code (288 atoms): 1,248 s on 16 vCPUs (AMD EPYC).", "PBEsol relaxation of the defect in the perfect supercell, with a search for lower electronic states, in our DFT code (288 atoms): 1,506 s on 16 vCPUs (AMD EPYC).", "PBEsol single point of the host alone in the perfect supercell, on a finer mesh, in our DFT code (288 atoms): 49 s on one H200.", "PBEsol single point of the defect in the perfect supercell, on a finer mesh, in our DFT code (288 atoms): 53 s on one H100.", "r²SCAN single point of the defect in the perfect supercell, with a search for lower electronic states, in our DFT code (288 atoms): 57 s on one H100.", "r²SCAN single point of the host alone in the perfect supercell, with a search for lower electronic states, in our DFT code (288 atoms): 2,017 s on 16 vCPUs (AMD EPYC).", "RPBE single point of the defect in the perfect supercell, with a search for lower electronic states, in our DFT code (288 atoms): 33 s on one H100.", "RPBE single point of the host alone in the perfect supercell, with a search for lower electronic states, in our DFT code (288 atoms): 1,355 s on 16 vCPUs (AMD EPYC)."]}